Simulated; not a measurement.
{"property": "local vibrational modes of a defect", "host": "wurtzite ZnO", "formula": "ZnO", "defect": "S on a site of O paired with a vacancy of Zn", "symbol": "S_O–v_Zn", "charge": "0", "space_group_of_the_host": "P6_3mc", "series": ["Local modes of S on a site of O paired with another defect, in wurtzite ZnO", "Local modes of S_O–v_Zn in wurtzite ZnO, by charge", "Local modes of S_O–v_Zn(0) across hosts"], "method": "Every value is calculated by DFT, and not measured, in the plane-wave PAW program VASP 6.6.1, and is in the meta-GGA r²SCAN unless it's under another method's name. The cell has 72 sites, on the lattice of r²SCAN in our DFT code, with one mean-value k-point, a cutoff of 500 eV and the PAW files O_GW_new, S_GW and Zn_GW. Each run began with a rough one in PBEsol. The form and spin that it starts from were the lowest at this charge in HSE06, in a search of many sites, shapes and spins in our DFT code, on an earlier build, in which this charge is stable for some Fermi levels. That leaves out states whose carrier spreads into the host's bands. Such a search misses a lower form in about 4% of cases. r²SCAN relaxed that start, and moved the light atom (S#1) by ±0.02 Å along three axes. The other force constants began as the perfect supercell's in r²SCAN, with guessed springs for new bonds. Those that a local mode needs were then calculated, by further moves along it, until at least 95% of it lay along calculated moves. That analysis is by our own code. To compare methods, the screened hybrid HSE06 and the GGAs PBEsol and RPBE were each set to relax the defect in that cell, and to move it there along the highest of those modes, up to three (only the highest of a degenerate set), allowing for a small change in their shape. All keep that one lattice. Each method's own would change its values. There is no dispersion term, spin–orbit coupling, temperature or zero-point expansion of the lattice.", "lab_check": "For modes of heavier atoms, r²SCAN passed a check against 45 measured lines in semiconductors, with none in an oxide. It found no mode for one. Its harmonic values of the rest were 2.0% off on average and 9% at worst, and its changes between defects in one host were 8% off, with the right sign in 269 of the 270 that were over 3%. HSE06 was about 2% off, and PBEsol and RPBE 3 to 4% too low. Over both H and heavier atoms, 45 isotope shifts were 4.6% off. Most of the measured lines were read in abstracts, reviews and tables, and no mode in a gap of the host's bands was among them.", "known_error": "In 95 defects in oxides, nitrides and other crystals with wide gaps, a cell of about twice this size changed local modes by 0.5% on average and 2.6% at most, but for one that relaxed otherwise. A 2×2×2 k-mesh changed those of about 120 defects by 0.2% on average and 3% at most. Harder PAW files at 950 eV changed 115 defects' modes by 0.5% on average and 7% at most. Moving every atom changed three defects' by at most 0.2%. A mode near a band's edge can count as local in one cell and not in another, and one can be missed if it's weakly localised, above all in a gap, or if it lies mostly on a displaced neighbour. Under 1,000 cm⁻¹ HSE06's values, which come from its forces, are now and then rough. ", "definitions": "A local mode here lies outside the perfect crystal's phonon bands (over 1% above their top, or in a gap and 2.5% clear of them), and has at least 30% of its kinetic energy on the light atoms and their neighbours. The defect's other atoms may have modes of their own, which are given apart, and only where they were calculated and lie over 2% above the bands. The point group is that of the atoms within about 3 Å of the defect, to 0.05 Å. Modes that it makes degenerate are given as one, at their mean, since the cell's shape and its k-points can split them, and can lower the point group too. Wavenumbers are harmonic unless they're called anharmonic, and are for each element's commonest isotope. Whether a mode shows in infrared absorption or Raman scattering isn't calculated. A light atom's force constants and own wavenumbers are with every other atom held, along its three principal axes, and aren't lines of a spectrum. Its quartiles are those of the wavenumbers among which its kinetic energy along that axis is shared once all atoms move. Inside the host's bands these are rough, since they rest mostly on the perfect crystal's force constants, and are no sharp lines. A small v is a vacancy.", "notes": ["HSE06 has no value for a mode that may mix strongly with others in that method, or that it found unstable."], "structure_in_r²SCAN": {"shape": "One S lies between the sites, with 1 O at 1.75 Å and 2 Zn at 2.35 Å. A 4-fold site of O is empty, 1.06 Å from the S. A 4-fold site of Zn is empty, 1.05 Å from the S. The two empty sites are 1.97 Å apart.", "point_group": "Cs", "atoms_Å": {"S#1": "0.000 0.000 0.000", "O#2": "0.003 -0.718 1.601", "Zn#3": "-1.651 1.668 0.089", "Zn#4": "1.643 1.676 0.087", "O#5": "1.855 -2.135 -0.696"}, "largest_force_left_eV/Å": 0.008}, "electrons_in_r²SCAN": {"net_spin_μB": 0, "least_gap_within_one_spin_at_the_k_point_eV": 1.57, "energies_of_other_net_spins_above_it_unrelaxed_eV": {"2 μB": 1.53}}, "top_of_the_host's_phonon_bands_in_r²SCAN": "584 cm⁻¹, from the force constants of a perfect cell of 140 sites. Those lack the long-range field of the longest longitudinal optical waves, which may lie higher, or in a gap. Without that field a gap among the optical bands can also close, and a mode in it then isn't listed.", "local_modes": [{"r²SCAN_wavenumber_cm⁻¹": 597, "degeneracy": 1, "lies": "2% above the host's phonon bands, but so near them that the longest longitudinal optical waves, which the cell lacks, may reach it", "motion": "It mainly stretches O#2–S#1.", "shares_of_its_kinetic_energy": {"O#2": 0.45, "S#1": 0.2, "O#5": 0.09}, "moves_for_a_longest_of_1": {"S#1": "0.00 0.22 -0.42", "O#2": "-0.01 -0.40 0.91", "O#5": "-0.15 0.07 -0.42"}, "changes_of_bonds_with_those_moves": {"S#1–O#2": 1.47, "S#1–Zn#3": -0.17, "S#1–Zn#4": -0.16}, "direction_of_S#1's_move": "27° from the c axis", "isotopes_in_r²SCAN": [{"change": "³⁴S in place of ³²S at S#1", "wavenumber_cm⁻¹": 593, "shift_cm⁻¹": -3.6}, {"change": "¹⁸O in place of ¹⁶O at O#2", "no_value": "It then mixes with other modes, or no longer counts as local."}], "by_method_cm⁻¹": {"r²SCAN": 597, "PBEsol": 581, "RPBE": 568}, "methods'_range_as_%_of_their_mean": 5.0}, {"r²SCAN_wavenumber_cm⁻¹": 368, "degeneracy": 1, "lies": "in the gap between the host's phonon bands, from 269 to 379 cm⁻¹", "motion": "It's mostly a motion of other atoms, with under a tenth of its kinetic energy on S#1.", "shares_of_its_kinetic_energy": {"O#2": 0.65, "S#1": 0.1}, "moves_for_a_longest_of_1": {"S#1": "0.00 -0.24 -0.12", "O#2": "0.00 0.91 0.42", "Zn#3": "-0.02 0.00 0.06", "Zn#4": "0.02 0.00 0.06"}, "changes_of_bonds_with_those_moves": {"S#1–Zn#3": 0.2, "S#1–Zn#4": 0.2}, "isotopes_in_r²SCAN": [{"change": "³⁴S in place of ³²S at S#1", "wavenumber_cm⁻¹": 367, "shift_cm⁻¹": -1.0}, {"change": "¹⁸O in place of ¹⁶O at O#2", "wavenumber_cm⁻¹": 354, "shift_cm⁻¹": -14.1}], "by_method_cm⁻¹": {"r²SCAN": 368, "HSE06": 377, "PBEsol": 362, "RPBE": 371}, "methods'_range_as_%_of_their_mean": 4.2}, {"r²SCAN_wavenumber_cm⁻¹": 345, "degeneracy": 1, "lies": "in the gap between the host's phonon bands, from 269 to 379 cm⁻¹", "shares_of_its_kinetic_energy": {"O#2": 0.56, "S#1": 0.31, "Zn#3": 0.02}, "moves_for_a_longest_of_1": {"S#1": "0.53 -0.01 0.01", "O#2": "-1.00 0.00 0.00", "Zn#3": "-0.06 0.04 0.06", "Zn#4": "-0.06 -0.03 -0.06", "O#5": "-0.06 0.02 0.04"}, "changes_of_bonds_with_those_moves": {"S#1–Zn#3": 0.45, "S#1–Zn#4": -0.43}, "direction_of_S#1's_move": "89° from the c axis", "isotopes_in_r²SCAN": [{"change": "³⁴S in place of ³²S at S#1", "wavenumber_cm⁻¹": 342, "shift_cm⁻¹": -3.0}, {"change": "¹⁸O in place of ¹⁶O at O#2", "wavenumber_cm⁻¹": 335, "shift_cm⁻¹": -10.3}], "by_method_cm⁻¹": {"r²SCAN": 345, "HSE06": 349, "PBEsol": 336, "RPBE": 355}, "methods'_range_as_%_of_their_mean": 5.4}, {"r²SCAN_wavenumber_cm⁻¹": 296, "degeneracy": 1, "lies": "in the gap between the host's phonon bands, from 269 to 379 cm⁻¹", "shares_of_its_kinetic_energy": {"S#1": 0.46, "Zn#3": 0.08, "Zn#4": 0.07, "O#2": 0.05}, "moves_for_a_longest_of_1": {"S#1": "0.00 -0.88 -0.48", "O#2": "0.01 -0.43 -0.18", "Zn#3": "-0.15 0.24 0.06", "Zn#4": "0.14 0.22 0.06", "O#5": "0.17 -0.10 -0.06"}, "changes_of_bonds_with_those_moves": {"S#1–Zn#3": 0.92, "S#1–Zn#4": 0.9}, "direction_of_S#1's_move": "61° from the c axis", "isotopes_in_r²SCAN": [{"change": "³⁴S in place of ³²S at S#1", "wavenumber_cm⁻¹": 292, "shift_cm⁻¹": -4.2}]}], "modes_above_the_bands_on_the_defect's_other_atoms": [{"r²SCAN_wavenumber_cm⁻¹": 646, "atom_with_the_largest_share": "O (52%), 2.9 Å from the nearest light atom, with Zn at 1.88 Å, Zn at 1.89 Å and Zn at 1.89 Å"}, {"r²SCAN_wavenumber_cm⁻¹": 633, "atom_with_the_largest_share": "O (54%), 2.9 Å from the nearest light atom, with Zn at 1.88 Å, Zn at 1.89 Å and Zn at 1.89 Å"}, {"r²SCAN_wavenumber_cm⁻¹": 611, "atom_with_the_largest_share": "O (30%), 2.9 Å from the nearest light atom, with Zn at 1.88 Å, Zn at 1.89 Å and Zn at 1.89 Å"}], "light_atoms_in_r²SCAN": [{"atom": "S#1", "neighbours_Å": {"O#2": 1.754, "Zn#3": 2.348, "Zn#4": 2.349}, "principal_axes": [{"axis": "0.00 0.44 -0.90", "force_constant_eV/Å²": 15.9, "own_wavenumber_cm⁻¹": 368, "quartiles_cm⁻¹": [190, 210, 600]}, {"axis": "0.01 -0.90 -0.44", "force_constant_eV/Å²": 9.76, "own_wavenumber_cm⁻¹": 288, "quartiles_cm⁻¹": [250, 300, 330]}, {"axis": "1.00 0.01 0.01", "force_constant_eV/Å²": 9.32, "own_wavenumber_cm⁻¹": 282, "quartiles_cm⁻¹": [250, 270, 350]}]}], "bonds_by_method_Å": {"S#1–O#2": {"r²SCAN": 1.754, "HSE06": 1.726, "PBEsol": 1.758, "RPBE": 1.769}}, "host_crystal": {"primitive_cell_Å": ["3.2354 0.0000 0.0000", "-1.6177 2.8020 0.0000", "0.0000 0.0000 5.2115"], "supercell_matrices": {"72 sites": [[-1, -3, -1], [1, 3, -1], [3, 0, -1]]}}, "run_times": ["r²SCAN relaxation, force constants and local modes, in VASP, in the small cell (71 atoms): 8,974 s on 16 vCPUs (AMD EPYC).", "HSE06 relaxation and displacements, in VASP, in the small cell (71 atoms): 3,083 s on 32 vCPUs (Intel Xeon).", "PBEsol relaxation and displacements, in VASP, in the small cell (71 atoms): 542 s on 16 vCPUs (AMD EPYC).", "RPBE relaxation and displacements, in VASP, in the small cell (71 atoms): 1,060 s on 16 vCPUs (Intel Xeon).", "r²SCAN single point at another spin, in VASP, in the small cell (71 atoms): 342 s on 16 vCPUs (AMD EPYC)."]}